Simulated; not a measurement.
{"formula": "Y2GeMoO8", "space_group": "I-4", "property": "Raman spectrum", "method": {"name": "harmonic modes at Γ, from force constants, Born charges and Raman tensors by perturbation theory in r²SCAN, with Placzek's formula for a powder's areas at 532 nm and 300 K, off resonance", "program": "The DFT code, with our own scripts for the modes, their symmetries and their areas", "known_error": "In our tests on 40 insulators, half of 110 measured Raman lines were met within 1.4%, and nine in ten within 7%; the line of largest area was the one that is measured strongest in 8 of 10 crystals (whose spectra we took from memory), and no efficiency was set against a measured one."}, "notes": ["Strongest means of largest area. Widths aren't calculated, and a narrow line may stand taller.", "Only a few kinds of bond are examined in naming a mode's motion, so it may also stretch others.", "Polar modes are given at their transverse frequencies, with only the Raman area that is scattered within about 15 cm⁻¹ of those. Their longitudinal and oblique waves scatter at other frequencies, and are left out of the lines, the total and the shares.", "Stability away from Γ wasn't calculated.", "The remaining notes are on the crystal's structure and ground state.", "The gap in r²SCAN is typically 20 to 30% too narrow, by our tests."], "caution": "Some of these results are doubtful; see the notes after them.", "structure": {"cell": {"a": 5.093, "c": 11.037}, "sites": [["Y", "2a", 0, 0, 0], ["Y", "2c", 0, 0.5, 0.25], ["Ge", "2b", 0, 0, 0.5], ["Mo", "2d", 0, 0.5, 0.75], ["O", "8g", 0.1559, 0.2418, 0.8318], ["O", "8g", 0.1671, 0.7575, 0.4134]], "relaxed_in": "r²SCAN", "starting_structure": "a guess, made by putting other elements into another crystal's structure, and relaxing or resizing it with learned potentials"}, "values": {"lines_allowed_by_symmetry": 24, "strongest_line_cm-1": 881, "strongest_line_percent_of_area": 52, "strongest_line_efficiency_1e-9_per_cm_per_sr": 840, "total_efficiency_1e-9_per_cm_per_sr": 1600, "lines": [{"frequency_cm-1": 99, "symmetry": "B", "area_percent_of_strongest": 7, "kinetic_energy_and_motion": "Mo 52%, O 23%, Y 20%"}, {"frequency_cm-1": 137, "symmetry": "E", "area_percent_of_strongest": 9, "kinetic_energy_and_motion": "O 43%, Y 25%, Mo 23%"}, {"frequency_cm-1": 175, "symmetry": "E", "area_percent_of_strongest": 1, "kinetic_energy_and_motion": "Y 55%, O 44%"}, {"frequency_cm-1": 202, "symmetry": "B", "area_percent_of_strongest": "<1", "kinetic_energy_and_motion": "Y 51%, Ge 39%"}, {"frequency_cm-1": 202, "symmetry": "E", "area_percent_of_strongest": 2, "kinetic_energy_and_motion": "Y 41%, O 33%, Mo 21%"}, {"frequency_cm-1": 221, "symmetry": "B", "area_percent_of_strongest": "<1", "kinetic_energy_and_motion": "Y 68%, O 27%"}, {"frequency_cm-1": 247, "symmetry": "E", "area_percent_of_strongest": "<1", "kinetic_energy_and_motion": "Y 36%, Ge 34%, O 27%"}, {"frequency_cm-1": 250, "symmetry": "A", "area_percent_of_strongest": 9, "kinetic_energy_and_motion": "O 100%"}, {"frequency_cm-1": 275, "symmetry": "B", "area_percent_of_strongest": "<1", "kinetic_energy_and_motion": "O 65%, Y 19%"}, {"frequency_cm-1": 293, "symmetry": "A", "area_percent_of_strongest": 5, "kinetic_energy_and_motion": "O 100%"}, {"frequency_cm-1": 332, "symmetry": "E", "area_percent_of_strongest": 3, "kinetic_energy_and_motion": "O 80%"}, {"frequency_cm-1": 342, "symmetry": "A", "area_percent_of_strongest": 10, "kinetic_energy_and_motion": "O 100%"}, {"frequency_cm-1": 366, "symmetry": "B", "area_percent_of_strongest": 15, "kinetic_energy_and_motion": "O 94%"}, {"frequency_cm-1": 369, "symmetry": "E", "area_percent_of_strongest": "<1", "kinetic_energy_and_motion": "O 87%"}, {"frequency_cm-1": 445, "symmetry": "E", "area_percent_of_strongest": 7, "kinetic_energy_and_motion": "O 95%"}, {"frequency_cm-1": 453, "symmetry": "B", "area_percent_of_strongest": 2, "kinetic_energy_and_motion": "O 91%"}, {"frequency_cm-1": 476, "symmetry": "B", "area_percent_of_strongest": 3, "kinetic_energy_and_motion": "O 95%"}, {"frequency_cm-1": 519, "symmetry": "A", "area_percent_of_strongest": 4, "kinetic_energy_and_motion": "O 100%"}, {"frequency_cm-1": 668, "symmetry": "B", "area_percent_of_strongest": "<1", "kinetic_energy_and_motion": "O 88%; stretches Ge–O"}, {"frequency_cm-1": 681, "symmetry": "E", "area_percent_of_strongest": "<1", "kinetic_energy_and_motion": "O 84%; stretches Ge–O"}, {"frequency_cm-1": 737, "symmetry": "A", "area_percent_of_strongest": 1, "kinetic_energy_and_motion": "O 100%; stretches Ge–O"}, {"frequency_cm-1": 774, "symmetry": "E", "area_percent_of_strongest": 5, "kinetic_energy_and_motion": "O 81%, Mo 19%; stretches Mo–O"}, {"frequency_cm-1": 801, "symmetry": "B", "area_percent_of_strongest": 3, "kinetic_energy_and_motion": "O 82%, Mo 17%; stretches Mo–O"}, {"frequency_cm-1": 881, "symmetry": "A", "area_percent_of_strongest": 100, "kinetic_energy_and_motion": "O 100%; stretches Mo–O"}], "optical_modes_by_where_symmetry_allows_them": {"Raman": "6A", "Raman and infrared": "9B + 9E"}, "mean_electronic_permittivity": 4.36}, "ground_state": {"method": "r²SCAN", "program": "dft", "energy_above_hull_meV_per_atom": 0, "magnetic_order": "none"}, "notes_on_the_results": {"notes": ["In the vibration at 881 cm⁻¹, with the largest move of an atom taken as 0.1 Å, the first-order changes of length include +0.10 Å for Mo–O (1.78 Å long) and −0.07 to 0.00 Å for Y–O (2.32 to 2.39 Å long, and changing most at 2.37).", "For the three strongest lines, the sites with at least 15% of the kinetic energy are: O1 (99%) in the A line at 881 cm⁻¹; O2 (54%) and O1 (40%) in the B line at 366 cm⁻¹; O2 (64%) and O1 (36%) in the A line at 342 cm⁻¹. An element's sites are numbered in the structure's order.", "With a least direct gap of only 2.95 eV in r²SCAN, the Raman strengths are rough, and in our test a gap of 1.2 eV gave ZnO the wrong strongest line. They grow fast as a gap narrows, so any error in the gap shows in them, and a laser of 2.33 eV that is near the real gap, or above it, gives other strengths, by resonance."]}, "run_times": {"this_property": ["r²SCAN DFPT Γ-point phonons, permittivity and Born charges with their ground state (12 atoms, 128 k-points, further k-points of its own for the field's response): 25 s on 16 vCPUs (AMD EPYC).", "r²SCAN DFPT Raman tensors and χ⁽²⁾ with their ground state (12 atoms, 5×5×5 k-mesh, further k-points of its own for the field's response): 38 s on 16 vCPUs (Intel Xeon).", "Together these used 17 vCPU-minutes."]}}